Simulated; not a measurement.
{"step": "CNH* → NH* + C*", "face": "Al₃Sc(111)", "method": "r²SCAN+rVV10 single points in two plane-wave PAW programs, our DFT code and VASP 6.6.1 (at 600 eV, mostly on its GW or hard potentials, with real-space projectors and from a rough start in RPBE), on a saddle and the minima on its two sides, as rev-vdW-DF2 made them from a learned potential's path. They share the slab of 64 atoms, the k-mesh and the smearing. Both values are without spin, so that they can be compared. rev-vdW-DF2 found no moment at the saddle, though r²SCAN may have a lower, magnetic state. The minima needn't be the lowest states of the reactants and products, and a star marks what is adsorbed. This tests the programs, and says nothing of the functional's own error.", "bonded": {"before": "C to 3 Al and 2 Sc; N to 2 Al and 1 Sc", "top": "C to 3 Al and 2 Sc; N to 2 Al and 1 Sc", "after": "C to 3 Al and 2 Sc; N to 2 Al and 1 Sc"}, "top_above_the_minimum_before_it_eV": {"our DFT code": 0.283, "VASP": 0.283, "difference": "0.000 eV, 0.0% of their mean size"}, "top_above_the_minimum_after_it_eV": {"our DFT code": 1.135, "VASP": 1.124, "difference": "0.011 eV, 1.0% of their mean size"}, "run_times": ["r²SCAN+rVV10 single point on a slab in our DFT code, with a search for lower electronic states, 3 runs (67 atoms): 88 to 114 s each on 16 vCPUs (AMD EPYC)."]}